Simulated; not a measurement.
{"property": "ideal tensile strength", "host": "TiO2", "host_structure": "anatase", "load": "tension along [1 1 0]", "series": ["Ideal strengths of anatase TiO2", "The ideal strength of anatase crystals in tension along [1 1 0]"], "definition": "The crystal is stretched along [1 1 0], which is z, with its atoms and the other five stresses relaxed. The x axis is along [0 0 1]. The ideal strength is the first peak of the true stress against the engineering strain, along a path that keeps the cell's periodicity and the symmetry that the load leaves. It is an upper bound for a crystal with no defects, and real ones usually fail far below it.", "method": "r²SCAN, PBEsol and RPBE each relaxed the crystal and followed its own path, in VASP 6.6.1 (a patched build), in a cell of 6 atoms with 256 k-points and Gaussian smearing of 0.07 eV. All values are from plane waves to 600 eV and the PAW datasets Ti_sv_GW and O_GW_new. Stresses were corrected for the basis's Pulay stress. An optimiser of ours relaxed whatever the load's symmetry leaves free, until what was left should change the stress by about 1% or 0.02 GPa, though a point, even the peak, can be some 6% high where the crystal is about to give way. The highest point was then nudged, within that symmetry, and relaxed again more tightly. A fall of under 2% or 0.03 GPa isn't counted as a peak. The peak is the highest calculated point, so its strain can be off by half a step, and its stress can be about 2% low. HSE06 is a single point at r²SCAN's peak, on 64 k-points. Its stress is the slope of its energy along that path, with r²SCAN's change to the finer mesh added, so it only estimates its own peak. The runs had no spin. r²SCAN's path was tested near its highest stress, and further back if it was unstable there. The test took the phonons by finite displacements (Phonopy), at the 4 wavevectors of a supercell of 24 atoms with 32 k-points, and long waves in every direction from the elastic constants under that stress. It misses instabilities at other wavevectors, and any that has healed by that strain. Wavevectors are in the conventional cell's reciprocal vectors. A long wave's stiffness isn't given where a phonon at Γ is imaginary. Gaps are those on the k-mesh. There is no spin–orbit coupling, zero-point motion or temperature.", "known_errors": "On the cases calculated so far, the main method missed its check against published measurements, most of them taken from abstracts or at second hand: the limit in tension should be at least the strength of the best whiskers, nanowires and sheets, and was 2.4 times that at the median of 31 axes. But it was over 10% below in 5, mostly fcc metals along [1 1 0], whose measurements are themselves doubtful. Over all, the order was right in 84% of the pairs whose measurements differ by over 30%. In a sample of cases, a finer k-mesh with less smearing moved most peaks by under 1%, but several metals' by up to 7%. Where a curve pauses, the mesh can also decide whether that pause counts as the first peak, and so change the value severalfold. Single points in a second code, our DFT code, on the same structures gave most peak stresses within 2%, and all over 1 GPa within 6%. Where PBEsol's peak was estimated in the same way as HSE06's, as a test, it missed that functional's own by 1% at the median, but by over 10% in a few cases.", "peak_stress_GPa": {"r2SCAN": 47.5, "PBEsol": 46.8, "RPBE": 37.8, "HSE06": 47.4}, "agreement": "The methods span 9.7 GPa, or 22% of their mean size.", "strain_at_the_peak_percent": {"r2SCAN": 42.5, "PBEsol": 42.5, "RPBE": 40.0}, "how_the_path_ends": {"r2SCAN, PBEsol and RPBE": "The stress passes through a smooth peak."}, "earlier_instability": "In r²SCAN the path becomes unstable at very roughly 5.4% strain and 9.93 GPa, which is 21% of its highest stress, by a long elastic wave that runs along about (1, 0, 0) in x, y and z and moves the atoms along (0, 1, 0). The tests place it only between 9.23 and 13.8 GPa. Beyond that the crystal would leave this path. It may fail there, or turn into a less symmetric form that carries more, which wasn't followed.", "peak_stress_over_modulus_under_this_load_r2SCAN": 0.262, "unstrained_crystal": {"space_group": "I4_1/amd (141)", "conventional_cell_to_which_the_indices_refer": {"r2SCAN": {"a_ang": 3.777, "c_ang": 9.583}, "PBEsol": {"a_ang": 3.77, "c_ang": 9.553}, "RPBE": {"a_ang": 3.823, "c_ang": 9.799}}, "modulus_under_this_load_from_the_elastic_constants_r2SCAN_GPa": 182, "the_same_from_a_parabola_through_the_path's_first_three_points_r2SCAN_GPa": 181, "structure_r2SCAN": {"cell_ang": [[4.791, -2.671, 0.0], [4.791, 2.671, 0.0], [-4.791, 0.0, 2.671]], "atoms_ang": ["Ti 0.000 0.000 0.000", "Ti 2.396 -1.335 1.335", "O 1.986 0.000 0.000", "O 4.381 -1.335 1.335", "O 0.410 -1.335 1.335", "O 7.597 0.000 0.000"]}}, "path_r2SCAN": {"columns": ["strain_percent", "stress_GPa", "energy_meV_per_atom", "volume_change_percent", "strain_along_x_percent", "strain_along_y_percent", "the_Ti–O_bond_that_stretches_most_ang", "gap_eV"], "rows": ["0.0 | 0.0 | 0.0 | 0.0 | 0.0 | 0.0 | 1.933 | 2.56", "1.0 | 1.83 | 0.7 | 0.2 | -0.4 | -0.4 | 1.937 | 2.52", "2.5 | 4.59 | 4.1 | 0.4 | -1.0 | -1.0 | 1.943 | 2.46", "5.0 | 9.23 | 16.0 | 0.9 | -2.0 | -1.9 | 1.956 | 2.35", "7.5 | 13.8 | 35.6 | 1.5 | -2.8 | -2.9 | 1.97 | 2.24", "10.0 | 18.3 | 62.4 | 2.1 | -3.6 | -3.8 | 1.985 | 2.14", "12.5 | 22.7 | 96.0 | 2.8 | -4.3 | -4.6 | 2.002 | 2.04", "15.0 | 26.7 | 136.0 | 3.6 | -4.9 | -5.3 | 2.02 | 1.93", "17.5 | 30.5 | 181.7 | 4.4 | -5.5 | -5.9 | 2.04 | 1.81", "20.0 | 33.9 | 232.4 | 5.4 | -6.0 | -6.5 | 2.061 | 1.69", "22.5 | 37.0 | 287.5 | 6.5 | -6.6 | -7.0 | 2.082 | 1.58", "25.0 | 39.6 | 346.6 | 7.6 | -7.1 | -7.4 | 2.105 | 1.48", "27.5 | 41.9 | 408.8 | 8.8 | -7.5 | -7.7 | 2.129 | 1.39", "30.0 | 43.7 | 473.6 | 10.2 | -8.0 | -7.9 | 2.154 | 1.31", "32.5 | 45.1 | 540.4 | 11.5 | -8.5 | -8.1 | 2.18 | 1.25", "35.0 | 46.3 | 608.7 | 13.0 | -8.8 | -8.2 | 2.205 | 1.18", "37.5 | 47.0 | 678.0 | 14.5 | -9.3 | -8.2 | 2.232 | 1.14", "40.0 | 47.4 | 747.8 | 16.0 | -9.8 | -8.1 | 2.26 | 1.09", "42.5 | 47.5 | 817.7 | 17.6 | -10.3 | -8.0 | 2.288 | 1.05", "45.0 | 47.4 | 887.3 | 19.3 | -10.7 | -7.9 | 2.316 | 1.02", "47.5 | 47.0 | 956.3 | 20.9 | -11.2 | -7.6 | 2.345 | 0.98", "50.0 | 46.4 | 1024.3 | 22.5 | -11.8 | -7.4 | 2.374 | 0.92"]}, "tests_of_stability_r2SCAN": {"columns": ["strain_percent", "lowest_phonon", "stiffness_of_the_softest_long_wave_GPa"], "rows": ["5.0 | 1.58 THz at q = (0, 0, 1) | 44.2", "7.5 | 0.97i THz at q = (0, 0, 1) | -245.0", "10.0 | 2.72i THz at q = (0, 0, 1) | –", "15.0 | 6.55i THz at Γ | –", "22.5 | 9.98i THz at Γ | –", "35.0 | 13.55i THz at Γ | –"]}, "path_PBEsol_strain_percent_and_stress_GPa": "0.0 -0.02; 1.0 1.69; 2.5 4.29; 5.0 8.7; 7.5 13.1; 10.0 17.4; 12.5 21.6; 15.0 25.6; 17.5 29.3; 20.0 32.7; 22.5 35.8; 25.0 38.4; 27.5 40.7; 30.0 42.6; 32.5 44.2; 35.0 45.3; 37.5 46.1; 40.0 46.5; 42.5 46.8; 45.0 46.6; 47.5 46.3; 50.0 45.8", "path_RPBE_strain_percent_and_stress_GPa": "0.0 -0.01; 1.0 1.59; 2.5 3.99; 5.0 8.03; 7.5 11.9; 10.0 15.7; 12.5 19.3; 15.0 22.6; 17.5 25.6; 20.0 28.4; 22.5 30.7; 25.0 32.7; 27.5 34.3; 30.0 35.6; 32.5 36.5; 35.0 37.2; 37.5 37.6; 40.0 37.8; 42.5 37.7; 45.0 37.4; 47.5 36.9", "at_the_highest_stress_r2SCAN": {"space_group": "Fddd (70)", "stresses_xx_yy_zz_yz_xz_xy_GPa_tension_positive": [0.0, -0.01, 47.5, 0.0, 0.0, 0.0], "bonds_in_the_cell_with_their_lengths_unstrained_and_here_ang": ["8 Ti–O: 1.93 to 2.29", "4 Ti–O: 1.99 to 1.83"], "structure": {"cell_ang": [[4.298, -2.457, 0.0], [4.298, 2.457, 0.0], [-4.298, 0.0, 3.806]], "atoms_ang": ["Ti 0.000 0.000 0.000", "Ti 2.149 -1.228 1.903", "O 1.828 0.000 0.000", "O 3.977 -1.228 1.903", "O 0.321 -1.228 1.903", "O 6.768 0.000 0.000"]}}, "gaps_there_on_HSE06's_mesh_eV": {"HSE06": 2.16, "r2SCAN": 1.04}, "run_times": ["r²SCAN relaxation of the crystal, in VASP (6 atoms): 367 s on 16 vCPUs (AMD EPYC).", "r²SCAN relaxations along the path, in VASP, 2 runs (6 atoms): 228 to 1,224 s each on 16 vCPUs (AMD EPYC).", "HSE06 single point at the peak, in VASP (6 atoms): 2,144 s on 32 vCPUs (AMD EPYC).", "r²SCAN single point at the peak, in VASP (6 atoms): 35 s on 16 vCPUs (Intel Xeon).", "r²SCAN phonons and stiffness of the unstrained crystal, in VASP (24 atoms): 643 s on 32 vCPUs (AMD EPYC).", "r²SCAN phonons and stiffness of the strained crystal, in VASP, 6 runs (24 atoms): 769 to 1,110 s each on 32 vCPUs (AMD EPYC, Intel Xeon).", "PBEsol relaxation of the crystal, in VASP (6 atoms): 35 s on 16 vCPUs (Intel Xeon).", "PBEsol relaxations along the path, in VASP (6 atoms): 597 s on 16 vCPUs (AMD EPYC).", "RPBE relaxation of the crystal, in VASP (6 atoms): 101 s on 16 vCPUs (AMD EPYC).", "RPBE relaxations along the path, in VASP (6 atoms): 848 s on 16 vCPUs (AMD EPYC)."]}